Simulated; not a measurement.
{"formula": "Na3SiS3", "space_group": "P2_1/c", "property": "effective masses", "method": {"name": "r²SCAN without spin–orbit coupling or phonons, as the bare bands' conductivity masses, averaged over each edge's carriers at 300 K", "program": "The DFT code and BoltzTraP2 26.3.1", "known_error": "In our tests against HSE06 with spin–orbit coupling, r²SCAN's mean masses were 8% off for the electrons of 12 semiconductors and 13% off for the holes of nine, which were mostly too light."}, "notes": ["A carrier's mass is the harmonic mean over directions.", "The distance to the next band is the least at one k-point, among the states within 0.1 eV of the edge.", "Coordinates of k are in the reciprocal axes of the conventional cell.", "The remaining notes are on the crystal's structure and ground state.", "The gap in r²SCAN is typically 20 to 30% too narrow, by our tests."], "structure": {"cell": {"a": 7.939, "b": 11.151, "c": 7.761, "beta": 118.13}, "sites": [["Na", "4e", 0.0006, 0.1692, 0.0169], ["Na", "4e", 0.2277, 0.5628, 0.222], ["Na", "4e", 0.4657, 0.2217, 0.7656], ["Si", "4e", 0.3413, 0.5088, 0.8778], ["S", "4e", 0.1714, 0.1172, 0.434], ["S", "4e", 0.2529, 0.6887, 0.8866], ["S", "4e", 0.3344, 0.028, 0.1056]], "relaxed_in": "r²SCAN", "starting_structure": "a guess, made by putting other elements into another crystal's structure, and relaxing or resizing it with learned potentials"}, "values": {"electron_mass_mₑ": 0.55, "electron_masses_by_direction_mₑ": {"along b": 0.39, "at 5° from [10−1]": 0.45, "at 7° from [101]": 1.6}, "electron_density_of_states_mass_mₑ": 0.7, "effective_density_of_conduction_states_at_300_K_per_cm3": 1.5e+19, "conduction_bottom_at": "Γ", "distance_to_the_next_conduction_band_eV": 0.22, "hole_mass_mₑ": 1.2, "hole_masses_by_direction_mₑ": {"at 16° from the normal to the bc plane": 0.58, "along b": 2.1, "at 16° from c": 3.1}, "hole_density_of_states_mass_mₑ": 1.5, "effective_density_of_valence_states_at_300_K_per_cm3": 4.6e+19, "valence_top_at": "zone-boundary point k = (0.5, 0, 0)", "distance_to_the_next_valence_band_eV": 0.1}, "ground_state": {"method": "r²SCAN", "program": "dft", "energy_above_hull_meV_per_atom": 0, "magnetic_order": "none"}, "run_times": {"this_property": ["r²SCAN single point with band energies, 6 runs (28 atoms, 18 k-points): from 19 s (bands at 32 k-points) to 60 s (bands at 320 k-points) on 16 vCPUs (Intel Xeon), summing to 4.0 min.", "BoltzTraP2, band interpolation and Boltzmann transport (28 atoms, 6 bands, 590 irreducible k-points): 10 s on 4 vCPUs (AMD EPYC).", "Together these used 65 vCPU-minutes."]}}